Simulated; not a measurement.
{"material": "P6₃/mmc Ti₂AlC(0001) on P4mm PbTiO₃(100)", "family": "metals on semiconductors and insulators", "design": {"substrate": "PbTiO3", "film": "Ti2AlC", "fit": 1}, "method": "One abrupt interface between two stoichiometric slabs in vacuum, at 0 K, with the film strained to the substrate. Indices are on the axes of each space group's standard setting. Each crystal was relaxed beforehand in r²SCAN+rVV10 in VASP. The learned potential PET-MAD ranked its faces and endings, and with D3 chose the arrangement, and but for magnetic metals and some other magnets set the film's thinning and inner displacements and each slab's far face, which DFT holds as they are. r²SCAN+rVV10 in our DFT code (PAW, 480 eV, dipole correction) relaxed up to 6 Å on each side of the interface, and the same atoms of each slab alone, for up to three pairs of endings. The values are those of the pair with the highest work of separation less the cost of its two cuts, which is the potential's less what the bare slabs gain in DFT. Band edges are those of the unstrained bulk crystals in HSE06, plus any spin–orbit shift from r²SCAN in VASP, lined up by the atoms' potentials in each slab's middle, and followed to the interface along any field there.", "check_against_measurements": {"summary": "The barriers were compared with published measurements on 249 pairs, whatever face was measured and with a pair's two barriers related by its measured gap, and were 0.45 eV off for electrons and 0.53 for holes (root mean square), with the largest misses on wide gaps. Their differences between two substrates under one metal beat predicting none, though for electrons only narrowly without the gaps of over 5 eV, but those between two metals on one substrate didn't: they were 0.44 eV off against 0.38, though 70% of those measured at 0.2 eV or more had the right sign. The works were compared with those of 62 pairs, mostly from liquid drops on ceramics or glass and then raised by 28% (the median by which the solid metals' calculated surface energies exceed their liquids' measured surface tensions), and were 0.76 J/m² too high on average, most of all on nitrides, SiC and diamond, and their differences were worse than predicting none (1.04 against 0.54 J/m²). The dipole is unchecked. Where two metals' barriers were calculated to differ by 0.65 eV or more, the measured difference was typically a third of that, so a ranking of metals is the calculation's, and may not hold in real contacts. The 25 electron barriers that were calculated at 0.6 eV or less, with 1.5 eV or more for holes, were 0.5 eV too low on average. About a fifth of the library was added after this comparison: most of its magnets, ordered alloys and semimetals, every crystal of over 24 atoms, and those with Pr, Nd or a noble gas. Eleven electron barriers with those metals, seven of them Cr's, were then 0.77 eV off, or 0.43 without Cr on BN, which was 2.2 eV too low. Three more were stopped unfinished.", "properties": {"electron barrier": {"bar": "missed, with an error in a change of substrate of 0.63 eV, against a bar of 0.40 and 1.31 for predicting no change", "least_change_taken_as_resolved": "0.65 eV"}, "hole barrier": {"bar": "missed, with an error in a change of substrate of 0.80 eV, against a bar of 0.40 and 1.71 for predicting no change", "least_change_taken_as_resolved": "0.8 eV"}}, "failed": {"a barrier's change between two metals on one substrate": "an error of 0.44 eV, against a bar of 0.40 and 0.38 for predicting no change", "work of separation": "an error in a change of 1.04 J/m², against a bar of 0.45 and 0.54 for predicting no change"}}, "warnings": ["Nothing tests whether the two crystals would react, or whether this interface could be grown. Other faces, endings or oxygen contents can give very different values."], "caution": "Some of these results are doubtful; see the notes after them.", "substrate": {"formula": "PbTiO3", "space_group": "P4mm", "lattice_lengths_A": [3.895, 3.895, 4.133], "face": "(100)", "cells_in_the_ending": 1, "outer_planes_before_relaxing": "TiO₂, PbO at 1.9 Å", "hse06_gap_eV": 2.86, "r2scan_rvv10_gap_without_spin_orbit_coupling_eV": 2.0, "spin_orbit_coupling_included": true, "bare_ionisation_energy_eV": 6.14, "bare_electron_affinity_eV": 3.28}, "film": {"formula": "Ti2AlC", "space_group": "P6_3/mmc", "lattice_lengths_A": [3.052, 3.052, 13.682], "face": "(0001)", "cells_in_the_ending": 1, "outer_planes_before_relaxing": "Ti, C at 1.1 Å, Ti at 2.3 Å", "note": "The lattice lengths are the unstrained crystal's, and the bare levels the strained film's.", "bare_work_function_eV": 4.82}, "fit": "12 cells of Ti₂AlC(0001) on 6 of PbTiO₃(100), with [1-210] along [021], in 96.6 Å² and 246 atoms; the film is strained by +3.6% and −3.7% in the plane and +0.2% along its normal", "values": {"electron_barrier_eV": 0.13, "hole_barrier_eV": 2.73, "work_of_separation_J_per_m2": 3.27, "shortest_distance_across_A": 1.99, "interface_dipole_eV": 1.41}, "standard_errors": {"electron_barrier_eV": 0.2, "hole_barrier_eV": 0.2, "interface_dipole_eV": 0.2}, "definitions": {"electron_barrier_eV": "The substrate's conduction edge less the Fermi level.", "hole_barrier_eV": "The Fermi level less the substrate's valence edge.", "work_of_separation_J_per_m2": "The energy to part the interface into two relaxed slabs, with the film still strained.", "shortest_distance_across_A": "The shortest distance between an atom of the substrate and one of the film.", "interface_dipole_eV": "How far joining raises the film's levels against the substrate's, from where a common vacuum level puts them.", "standard_errors": "Rough allowances for tied endings, a field in a slab, charge in r²SCAN's bands or a semimetal's gap on the k-mesh. They aren't statistical, and leave out the method's own error."}, "search": ["the learned potential PET-MAD, with D3's dispersion, relaxed 64 placings of 4 pairs of endings, and has a work of separation of 3.65 J/m² for this one", "PbTiO₃ ends, before relaxing and in one cell of its face, in TiO₂, PbO at 1.9 Å", "Ti₂AlC ends, before relaxing and in one cell of its face, in Ti, C at 1.1 Å, Ti at 2.3 Å"], "other_endings": ["in the same DFT with PbTiO₃ ending in PbO, TiO₂ at 1.9 Å, which ranks 0.70 J/m² behind: electron barrier 0.58 eV, hole barrier 2.28 eV, dipole +1.96 eV and work of separation 2.57 J/m² (its joined cell's furthest atom, of O, moved 2.33 Å; less sure, for a rearranged joined cell)"], "bonding": "shortest distance across 1.99 Å (Ti–O, the film's atom first); contacts within 1.17 times their covalent radii and 0.7 Å of both atoms' shortest: Ti–O 24.8 per nm² at 1.99–2.60 Å, Ti–Ti 4.1 per nm² at 2.62–2.72 Å", "structure": {"cell_A": [[7.791, 4.133, 0.0], [-7.791, 8.266, 0.0], [0.0, 0.0, 44.8]], "symbols": "Pb O Ti O O Pb O Ti O O Pb O Ti O O Pb O Ti O O Pb O Ti O O Pb O Ti O O Pb O Ti O O Pb O Ti O O Pb O Ti O O Pb O Ti O O Pb O Ti O O Pb O Ti O O Pb O Ti O O Pb O Ti O O Pb O Ti O O Pb O Ti O O Pb O Ti O O Pb O Ti O O Pb O Ti O O Pb O Ti O O Pb O Ti O O Pb O Ti O O Pb O Ti O O Pb O Ti O O Pb O Ti O O Pb O Ti O O Pb O Ti O O Pb O Ti O O Pb O Ti O O Pb O Ti O O Al Ti C Ti Al Ti C Ti Al Ti C Ti Al Ti C Ti Al Ti C Ti Al Ti C Ti Al Ti C Ti Al Ti C Ti Al Ti C Ti Al Ti C Ti Al Ti C Ti Al Ti C Ti Al Ti C Ti Al Ti C Ti Al Ti C Ti Al Ti C Ti Al Ti C Ti Al Ti C Ti Al Ti C Ti Al Ti C Ti Al Ti C Ti Al Ti C Ti Al Ti C Ti Al Ti C Ti", "substrate_atoms": 150, "positions_from_the_learned_potential_A": [[3.9, 8.09, 6.92], [-1.95, 6.71, 6.91], [-1.94, 6.35, 8.75], [-1.95, 4.57, 8.77], [-3.9, 6.71, 8.79], [3.9, 8.25, 10.78], [-1.95, 6.69, 10.76], [-1.95, 6.36, 12.69], [-1.95, 4.58, 12.69], [-3.9, 6.68, 12.69], [-3.9, 4.15, 14.64], [-1.95, 6.68, 14.64], [-1.95, 6.36, 16.59], [-1.95, 4.58, 16.59], [-3.9, 6.68, 16.59], [-3.9, 4.15, 18.54], [-1.95, 6.68, 18.54], [-1.96, 6.37, 20.48], [-1.92, 4.52, 20.58], [-3.88, 6.63, 20.55], [3.64, 8.44, 22.27], [-1.77, 6.64, 22.4], [-2.08, 6.55, 24.33], [-2.31, 4.59, 24.61], [-3.83, 7.11, 24.38], [-3.89, 8.09, 6.92], [-1.95, 10.85, 6.91], [-1.94, 10.48, 8.75], [-1.95, 8.7, 8.77], [3.89, 2.58, 8.79], [-3.89, 8.25, 10.78], [-1.95, 10.82, 10.76], [-1.95, 10.5, 12.69], [-1.95, 8.71, 12.69], [3.9, 2.54, 12.69], [-3.9, 8.28, 14.64], [-1.95, 10.81, 14.64], [-1.95, 10.5, 16.59], [-1.95, 8.71, 16.59], [3.9, 2.54, 16.59], [-3.9, 8.28, 18.54], [-1.95, 10.81, 18.54], [-1.92, 10.54, 20.45], [-1.93, 8.73, 20.54], [3.91, 2.55, 20.56], [-3.92, 8.43, 22.24], [-1.87, 10.92, 22.51], [-1.94, 10.15, 24.32], [-1.36, 8.39, 24.6], [-3.82, 10.22, 24.46], [0.01, 12.23, 6.92], [1.95, 2.58, 6.91], [1.95, 2.21, 8.75], [-5.85, 8.7, 8.77], [-0.0, 2.58, 8.79], [0.01, 12.38, 10.78], [1.94, 2.56, 10.76], [1.95, 2.23, 12.69], [-5.84, 8.71, 12.69], [0.0, 2.54, 12.69], [0.0, 0.02, 14.64], [1.95, 2.54, 14.64], [1.95, 2.23, 16.59], [-5.84, 8.71, 16.59], [0.0, 2.54, 16.59], [0.0, 0.02, 18.54], [1.95, 2.54, 18.54], [1.93, 2.25, 20.47], [-5.85, 8.69, 20.54], [-0.0, 2.55, 20.51], [-0.16, 0.22, 22.36], [1.93, 2.57, 22.41], [2.03, 2.23, 24.31], [-6.03, 8.64, 24.3], [0.28, 2.24, 25.22], [0.01, 3.96, 6.92], [1.95, 6.71, 6.91], [1.95, 6.35, 8.75], [1.94, 4.57, 8.77], [-0.0, 6.71, 8.79], [0.01, 4.12, 10.78], [1.94, 6.69, 10.76], [1.95, 6.36, 12.69], [1.95, 4.58, 12.69], [-0.0, 6.68, 12.69], [-0.0, 4.15, 14.64], [1.95, 6.68, 14.64], [1.95, 6.36, 16.59], [1.95, 4.58, 16.59], [-0.0, 6.68, 16.59], [-0.0, 4.15, 18.54], [1.95, 6.68, 18.54], [1.92, 6.38, 20.45], [1.97, 4.58, 20.53], [0.02, 6.66, 20.46], [-0.13, 4.17, 22.27], [1.83, 6.73, 22.54], [1.84, 5.91, 24.31], [2.37, 4.15, 24.85], [0.06, 5.82, 25.04], [0.01, 8.09, 6.92], [-5.85, 6.71, 6.91], [-5.84, 6.35, 8.75], [1.94, 8.7, 8.77], [-0.0, 10.84, 8.79], [0.01, 8.25, 10.78], [-5.85, 6.69, 10.76], [-5.84, 6.36, 12.69], [1.95, 8.71, 12.69], [0.0, 10.81, 12.69], [-0.0, 8.28, 14.64], [-5.84, 6.68, 14.64], [-5.84, 6.36, 16.59], [1.95, 8.71, 16.59], [0.0, 10.81, 16.59], [-0.0, 8.28, 18.54], [-5.84, 6.68, 18.54], [-5.88, 6.43, 20.47], [1.96, 8.69, 20.52], [-0.01, 10.83, 20.49], [0.01, 8.33, 22.27], [-5.89, 6.52, 22.42], [-5.84, 6.78, 24.3], [2.6, 9.42, 25.3], [0.04, 10.91, 25.05], [3.9, 3.96, 6.92], [-1.95, 2.58, 6.91], [-1.94, 2.21, 8.75], [5.84, 4.57, 8.77], [3.89, 6.71, 8.79], [3.9, 4.12, 10.78], [-1.95, 2.56, 10.76], [-1.95, 2.23, 12.69], [5.84, 4.58, 12.69], [3.9, 6.68, 12.69], [3.9, 4.15, 14.64], [-1.95, 2.54, 14.64], [-1.95, 2.23, 16.59], [5.84, 4.58, 16.59], [3.9, 6.68, 16.59], [3.9, 4.15, 18.54], [-1.95, 2.54, 18.54], [-1.98, 2.29, 20.47], [5.81, 4.6, 20.55], [3.89, 6.69, 20.61], [3.93, 4.15, 22.28], [-1.76, 2.45, 22.54], [-2.42, 2.68, 24.37], [5.56, 4.91, 25.21], [3.55, 6.66, 24.81], [-2.33, 9.93, 37.89], [-1.48, 8.37, 35.65], [-0.61, 9.86, 34.5], [-2.35, 9.98, 33.35], [-1.49, 8.39, 31.09], [-2.37, 9.99, 28.84], [-0.65, 9.86, 27.74], [-1.5, 8.32, 26.62], [2.86, 3.39, 37.89], [-4.07, 10.09, 35.65], [4.58, 3.32, 34.5], [2.85, 3.44, 33.35], [-4.08, 10.12, 31.09], [2.88, 3.47, 28.79], [4.6, 3.36, 27.63], [-4.0, 10.09, 26.52], [0.26, 5.11, 37.89], [1.12, 3.54, 35.65], [1.98, 5.04, 34.5], [0.25, 5.16, 33.35], [1.11, 3.57, 31.09], [0.26, 5.14, 28.88], [2.01, 5.08, 27.7], [1.17, 3.55, 26.56], [-2.33, 6.83, 37.89], [-1.48, 5.27, 35.65], [-0.61, 6.76, 34.5], [-2.35, 6.88, 33.35], [-1.49, 5.29, 31.09], [-2.41, 6.86, 28.85], [-0.68, 6.74, 27.78], [-1.46, 5.22, 26.52], [-4.93, 8.56, 37.89], [-4.07, 6.99, 35.65], [-3.21, 8.49, 34.5], [-4.94, 8.6, 33.35], [-4.08, 7.02, 31.09], [-4.96, 8.6, 28.79], [-3.24, 8.46, 27.66], [-4.09, 6.87, 26.49], [0.26, 2.01, 37.89], [-6.67, 8.71, 35.65], [1.98, 1.94, 34.5], [0.25, 2.06, 33.35], [-6.68, 8.74, 31.09], [0.31, 2.06, 28.85], [2.02, 1.95, 27.67], [-6.64, 8.76, 26.4], [-2.33, 3.73, 37.89], [-1.48, 2.17, 35.65], [-0.61, 3.66, 34.5], [-2.35, 3.78, 33.35], [-1.49, 2.19, 31.09], [-2.35, 3.77, 28.8], [-0.57, 3.66, 27.71], [-1.32, 2.08, 26.58], [-4.93, 5.46, 37.89], [3.72, 8.02, 35.65], [-3.21, 5.39, 34.5], [-4.94, 5.51, 33.35], [3.71, 8.05, 31.09], [-4.95, 5.5, 28.84], [-3.23, 5.34, 27.66], [3.6, 8.06, 26.44], [0.26, 11.31, 37.89], [1.12, 9.74, 35.65], [-5.81, 7.11, 34.5], [0.25, 11.36, 33.35], [1.11, 9.77, 31.09], [0.26, 11.36, 28.83], [-5.82, 7.08, 27.67], [1.06, 9.75, 26.6], [5.46, 4.77, 37.89], [-1.48, 11.46, 35.65], [7.18, 4.7, 34.5], [5.44, 4.82, 33.35], [-1.49, 11.49, 31.09], [5.45, 4.82, 28.82], [7.25, 4.68, 27.73], [-1.43, 11.55, 26.49], [2.86, 6.49, 37.89], [3.72, 4.92, 35.65], [4.58, 6.42, 34.5], [2.85, 6.54, 33.35], [3.71, 4.95, 31.09], [2.89, 6.54, 28.83], [4.62, 6.42, 27.66], [3.79, 5.03, 26.41], [0.26, 8.21, 37.89], [1.12, 6.64, 35.65], [1.98, 8.14, 34.5], [0.25, 8.26, 33.35], [1.11, 6.67, 31.09], [0.23, 8.26, 28.89], [1.96, 8.12, 27.74], [1.01, 6.62, 26.7]], "relaxed_positions_A": [[3.9, 8.09, 6.92], [-1.95, 6.71, 6.91], [-1.94, 6.35, 8.75], [-1.95, 4.57, 8.77], [-3.9, 6.71, 8.79], [3.9, 8.25, 10.78], [-1.95, 6.69, 10.76], [-1.95, 6.36, 12.69], [-1.95, 4.58, 12.69], [-3.9, 6.68, 12.69], [-3.9, 4.15, 14.64], [-1.95, 6.68, 14.64], [-1.95, 6.36, 16.59], [-1.95, 4.58, 16.59], [-3.9, 6.68, 16.59], [-3.9, 4.15, 18.54], [-1.95, 6.68, 18.54], [-1.96, 6.37, 20.48], [-1.93, 4.53, 20.62], [-3.89, 6.65, 20.54], [3.67, 8.35, 22.31], [-1.8, 6.66, 22.44], [-2.19, 6.51, 24.33], [-2.36, 4.59, 24.73], [-3.87, 7.17, 24.41], [-3.89, 8.09, 6.92], [-1.95, 10.85, 6.91], [-1.94, 10.48, 8.75], [-1.95, 8.7, 8.77], [3.89, 2.58, 8.79], [-3.89, 8.25, 10.78], [-1.95, 10.82, 10.76], [-1.95, 10.5, 12.69], [-1.95, 8.71, 12.69], [3.9, 2.54, 12.69], [-3.9, 8.28, 14.64], [-1.95, 10.81, 14.64], [-1.95, 10.5, 16.59], [-1.95, 8.71, 16.59], [3.9, 2.54, 16.59], [-3.9, 8.28, 18.54], [-1.95, 10.81, 18.54], [-1.92, 10.54, 20.46], [-1.93, 8.73, 20.55], [3.92, 2.56, 20.57], [-3.91, 8.45, 22.24], [-1.87, 10.93, 22.54], [-1.89, 10.1, 24.32], [-1.38, 8.3, 24.66], [-3.77, 10.12, 24.49], [0.01, 12.23, 6.92], [1.95, 2.58, 6.91], [1.95, 2.21, 8.75], [-5.85, 8.7, 8.77], [-0.0, 2.58, 8.79], [0.01, 12.38, 10.78], [1.94, 2.56, 10.76], [1.95, 2.23, 12.69], [-5.84, 8.71, 12.69], [0.0, 2.54, 12.69], [0.0, 0.02, 14.64], [1.95, 2.54, 14.64], [1.95, 2.23, 16.59], [-5.84, 8.71, 16.59], [0.0, 2.54, 16.59], [0.0, 0.02, 18.54], [1.95, 2.54, 18.54], [1.94, 2.27, 20.47], [-5.84, 8.71, 20.54], [0.0, 2.58, 20.54], [-0.15, 0.19, 22.35], [1.98, 2.54, 22.49], [2.07, 2.25, 24.35], [-6.04, 8.65, 24.5], [0.37, 2.31, 25.31], [0.01, 3.96, 6.92], [1.95, 6.71, 6.91], [1.95, 6.35, 8.75], [1.94, 4.57, 8.77], [-0.0, 6.71, 8.79], [0.01, 4.12, 10.78], [1.94, 6.69, 10.76], [1.95, 6.36, 12.69], [1.95, 4.58, 12.69], [0.0, 6.68, 12.69], [0.0, 4.15, 14.64], [1.95, 6.68, 14.64], [1.95, 6.36, 16.59], [1.95, 4.58, 16.59], [0.0, 6.68, 16.59], [0.0, 4.15, 18.54], [1.95, 6.68, 18.54], [1.92, 6.36, 20.46], [1.97, 4.56, 20.56], [0.01, 6.69, 20.49], [-0.12, 4.16, 22.31], [1.8, 6.66, 22.6], [1.9, 5.77, 24.32], [2.63, 4.03, 25.06], [0.29, 5.35, 25.32], [0.01, 8.09, 6.92], [-5.85, 6.71, 6.91], [-5.84, 6.35, 8.75], [1.94, 8.7, 8.77], [-0.0, 10.84, 8.79], [0.01, 8.25, 10.78], [-5.85, 6.69, 10.76], [-5.84, 6.36, 12.69], [1.95, 8.71, 12.69], [0.0, 10.81, 12.69], [0.0, 8.28, 14.64], [-5.84, 6.68, 14.64], [-5.84, 6.36, 16.59], [1.95, 8.71, 16.59], [0.0, 10.81, 16.59], [0.0, 8.28, 18.54], [-5.84, 6.68, 18.54], [-5.86, 6.42, 20.48], [1.95, 8.7, 20.57], [-0.01, 10.87, 20.51], [0.02, 8.3, 22.32], [-5.9, 6.62, 22.47], [-5.85, 6.79, 24.32], [2.64, 9.49, 25.39], [0.04, 10.76, 25.02], [3.9, 3.96, 6.92], [-1.95, 2.58, 6.91], [-1.94, 2.21, 8.75], [5.84, 4.57, 8.77], [3.89, 6.71, 8.79], [3.9, 4.12, 10.78], [-1.95, 2.56, 10.76], [-1.95, 2.23, 12.69], [5.84, 4.58, 12.69], [3.9, 6.68, 12.69], [3.9, 4.15, 14.64], [-1.95, 2.54, 14.64], [-1.95, 2.23, 16.59], [5.84, 4.58, 16.59], [3.9, 6.68, 16.59], [3.9, 4.15, 18.54], [-1.95, 2.54, 18.54], [-1.96, 2.3, 20.48], [5.84, 4.61, 20.58], [3.88, 6.68, 20.63], [3.94, 4.18, 22.33], [-1.75, 2.49, 22.61], [-2.52, 2.66, 24.39], [5.59, 5.01, 25.26], [3.46, 6.64, 25.04], [-2.29, 10.02, 37.96], [-1.43, 8.45, 35.72], [-0.57, 9.95, 34.56], [-2.3, 10.07, 33.42], [-1.44, 8.48, 31.16], [-2.3, 10.04, 28.9], [-0.6, 9.9, 27.79], [-1.44, 8.33, 26.64], [2.91, 3.48, 37.96], [-4.03, 10.18, 35.72], [4.63, 3.41, 34.56], [2.89, 3.53, 33.42], [-4.04, 10.21, 31.16], [2.94, 3.52, 28.85], [4.67, 3.4, 27.7], [-3.91, 10.16, 26.56], [0.31, 5.2, 37.96], [1.16, 3.63, 35.72], [2.03, 5.13, 34.56], [0.29, 5.25, 33.42], [1.15, 3.66, 31.16], [0.32, 5.2, 28.97], [2.07, 5.15, 27.77], [1.15, 3.72, 26.6], [-2.29, 6.92, 37.96], [-1.43, 5.35, 35.72], [-0.57, 6.85, 34.56], [-2.3, 6.97, 33.42], [-1.44, 5.38, 31.16], [-2.33, 6.92, 28.92], [-0.6, 6.78, 27.82], [-1.38, 5.26, 26.6], [-4.89, 8.64, 37.96], [-4.03, 7.08, 35.72], [-3.17, 8.58, 34.56], [-4.9, 8.69, 33.42], [-4.04, 7.11, 31.16], [-4.89, 8.65, 28.85], [-3.18, 8.52, 27.7], [-4.04, 6.92, 26.58], [0.31, 2.1, 37.96], [-6.63, 8.8, 35.72], [2.03, 2.03, 34.56], [0.29, 2.15, 33.42], [-6.64, 8.83, 31.16], [0.38, 2.13, 28.92], [2.09, 2.03, 27.7], [-6.59, 8.86, 26.52], [-2.29, 3.82, 37.96], [-1.43, 2.25, 35.72], [-0.57, 3.75, 34.56], [-2.3, 3.87, 33.42], [-1.44, 2.28, 31.16], [-2.29, 3.84, 28.89], [-0.54, 3.72, 27.79], [-1.26, 2.14, 26.63], [-4.89, 5.55, 37.96], [3.76, 8.11, 35.72], [-3.17, 5.48, 34.56], [-4.9, 5.59, 33.42], [3.75, 8.14, 31.16], [-4.9, 5.55, 28.94], [-3.18, 5.42, 27.74], [3.67, 8.15, 26.55], [0.31, 11.4, 37.96], [1.16, 9.83, 35.72], [-5.76, 7.2, 34.56], [0.29, 11.45, 33.42], [1.15, 9.86, 31.16], [0.31, 11.42, 28.89], [-5.77, 7.15, 27.71], [1.12, 9.76, 26.67], [5.5, 4.86, 37.96], [-1.43, 11.55, 35.72], [7.22, 4.79, 34.56], [5.49, 4.91, 33.42], [-1.44, 11.58, 31.16], [5.53, 4.88, 28.91], [7.3, 4.75, 27.77], [-1.37, 11.56, 26.55], [2.91, 6.58, 37.96], [3.76, 5.01, 35.72], [4.63, 6.51, 34.56], [2.89, 6.63, 33.42], [3.75, 5.04, 31.16], [2.95, 6.61, 28.9], [4.69, 6.48, 27.73], [3.86, 5.05, 26.53], [0.31, 8.3, 37.96], [1.16, 6.73, 35.72], [2.03, 8.23, 34.56], [0.29, 8.35, 33.42], [1.15, 6.76, 31.16], [0.3, 8.32, 28.94], [2.03, 8.18, 27.8], [1.09, 6.65, 26.73]], "largest_force_eV_per_A": 0.071}, "notes_on_the_results": {"known_limit": "The crystals have begun to react or mix, which the values include, where atoms have lost at least half of their shortest bonds to their own crystal and are bonded to the other: 2 O of PbTiO₃ (from Ti to Ti). Against measurements of liquid metals on crystals with a gap, this method's works of separation did worse than predicting no change. They are those of ideal, clean faces, and can be many times the measured ones, above all on diamond, SiC and nitrides.", "warnings": ["The Fermi level has reached r²SCAN's own conduction band, whose carriers hold it back, so the barriers are less sure. The edges are read just behind the relaxed atoms.", "The joined cell has rearranged, moving an atom of O in PbTiO₃ by 1.6 Å, and another search could end elsewhere."]}, "run_times": ["structure search with the learned potential PET-MAD and D3 (246 atoms): 862 s on 16 vCPUs (AMD EPYC).", "r²SCAN+rVV10 potentials and edges of a bulk crystal in our DFT code (5 atoms): 4 s on 16 vCPUs (AMD EPYC).", "HSE06 band edges of a bulk crystal in our DFT code (5 atoms): 10 s on 16 vCPUs (AMD EPYC).", "r²SCAN+rVV10 relaxation of a slab in our DFT code, 6 runs (96 to 246 atoms): 77 to 3,732 s each on 16 vCPUs (AMD EPYC, Intel Xeon).", "r²SCAN+rVV10 single point of a slab in our DFT code, 2 runs (246 atoms): 368 to 501 s each on 60 vCPUs (AMD EPYC).", "r²SCAN+rVV10 single point of a slab in our DFT code, 3 runs (96 to 150 atoms): 107 to 864 s each on 16 vCPUs (AMD EPYC, Intel Xeon)."]}